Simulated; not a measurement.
{"title": "Ordered monolayers of R–CH=CH₂ (R = pentafluorophenyl) on Si(100)-(2×1), with one H on each dimer atom", "method": "Plane-wave PAW DFT in VASP 6.6.1, at 0 K with no vibrations. rev-vdW-DF2 relaxed the structures, and r²SCAN+rVV10, optB88-vdW and BEEF-vdW are single points on those. The three vdW-DFs use VASP's recommended PAW datasets at 500 eV, and r²SCAN+rVV10 harder ones at 600 eV. The single points have real-space projectors, a dipole correction and on a metal a finer mesh of k-points than the relaxations. Smearing is Gaussian, of 0.15 eV on a metal and otherwise 0.03, and energies are extrapolated to none. At each density, rigid molecules with extended chains were packed from random starts, the learned potential PET-MAD-S with D3 relaxed and varied the best of those, and DFT relaxed the lowest few. The free molecule is the lowest of up to four conformers, with its chain extended.", "known_errors": "This kind of calculation missed our marks against measured monolayers, each of which was compared at its measured density, or else at the one with the lowest energy per molecule. For 33 layers the change of work function was off by 0.5 to 0.6 eV (69 to 87%, by the functional), mostly too negative, which is about as poor as guessing one value. Only 8 of those were measured from a clean face, and there rev-vdW-DF2 was off by 0.4 eV (56%). The tilts of 22 were off by 23° (109%), mostly too large. The thicknesses of 13 were off by 18%, and the densities of 18 by 19%, both mostly too small. The energies are unchecked. A second, harder search of 55 random layers found a packing over 0.1 eV lower for 3 of them, by up to 0.3 eV (16%). It moved their changes of work function, which depend strongly on the packing, by about 0.14 eV (12%) on average, and by up to 1.6 eV. Finer k-points moved 16 layers' energies by at most 0.02 eV (0.3% on average). The layer is a perfect crystal with at most three molecules in its cell, on a flat face. So small a cell can space the heads unevenly, which overstates a layer's crowding. A real layer has disordered chains, domains and pinholes, and may rebuild the face, as thiolates do on Cu, Ag and Au by binding adatoms. The search started from the stated form of the head, with acidic protons free to move, so another form may be lower. No barrier to forming the layer, or to its falling apart, was calculated. The energies leave out the entropy that a gas loses on binding, and any solvent, so they don't by themselves say which density forms. ", "face": {"name": "Si(100)-(2×1), with one H on each dimer atom", "made": "The slab was cut from the bulk crystal, with 7 atomic layers and an H-capped back. The lowest 2 layers and their H are held. It keeps the lattice constants of r²SCAN+rVV10, and was relaxed again in each layer's own cell.", "caveat": "This is the flat monohydride, whereas a wafer that was last cleaned in HF is rougher and richer in H."}, "molecule": {"formula": "C₈H₃F₅", "smiles": "C=Cc1c(F)c(F)c(F)c(F)c1F", "R": "pentafluorophenyl"}, "equation": "Si–H* + R–CH=CH₂ → Si–CH₂CH₂R*", "notation": "* marks what is on the face, and a negative energy is downhill from the clean face and the gas. A tilt is from the face's normal, and the thickness runs from the clean face's highest atom to each molecule's highest, both other than H, and is averaged over the cell's molecules. The change of work function is that of the vacuum level over the face, against that under the slab. It leaves out band bending.", "layers": [{"molecules_per_nm²": 3.38, "area_per_molecule_Å²": 29.5, "molecules_in_the_cell": 2, "k_points": "2×2", "energy_of_the_equation_per_molecule_eV": {"rev-vdW-DF2": -1.76, "r²SCAN+rVV10": -1.88, "optB88-vdW": -1.94, "BEEF-vdW": -1.67}, "energy_per_area_in_rev-vdW-DF2_eV_per_nm²": -6.0, "change_of_work_function_eV": {"rev-vdW-DF2": 0.87, "r²SCAN+rVV10": 0.87, "optB88-vdW": 0.89, "BEEF-vdW": 0.89}, "tilt_of_each_tail_degrees": [25, 29], "thickness_Å": 7.9, "each_molecule's_bonds_to_the_face_Å": ["C–Si 1.91", "C–Si 1.91"], "packings_relaxed_with_the_potential": 80, "DFT's_other_packings_above_it_eV_per_molecule": [0.05, 0.08]}], "structure_of_one_layer": {"molecules_per_nm²": 3.38, "cell_Å": [[5.436, -5.436, 0.0], [5.436, 5.436, 0.0], [0.0, 0.0, 36.0]], "atoms_Å": ["Si -0.00 -0.00 1.93 held", "H 4.63 4.63 1.01 held", "H 0.81 0.81 1.01 held", "Si 5.44 0.00 1.93 held", "H 4.63 -0.80 1.00 held", "H 6.24 0.80 1.00 held", "Si 4.08 1.36 3.29 held", "Si 4.08 -4.08 3.29 held", "Si 2.74 -0.02 4.66", "Si 8.13 0.02 4.66", "Si 6.79 1.36 6.11", "Si 1.36 1.36 5.95", "Si 5.43 -0.00 7.53", "Si 0.02 -0.01 7.28", "Si 4.16 -4.17 8.76", "Si 3.98 1.43 8.76", "Si 8.65 -0.49 10.03", "Si 2.23 0.50 10.04", "Si 2.72 2.72 1.93 held", "H 1.91 1.91 1.01 held", "H 3.52 3.52 1.01 held", "Si 2.72 -2.72 1.93 held", "H 7.35 1.91 1.00 held", "H 3.52 -1.91 1.00 held", "Si 1.36 -1.36 3.29 held", "Si 6.79 -1.36 3.29 held", "Si 5.46 2.69 4.66", "Si 5.41 -2.70 4.66", "Si 4.07 -1.36 6.11", "Si 4.08 4.08 5.95", "Si 2.72 -2.72 7.53", "Si 2.70 2.74 7.28", "Si 6.86 -1.43 8.81", "Si 6.72 4.14 8.81", "Si 5.93 -3.25 10.01", "H 5.51 -2.88 11.41", "Si 4.91 3.21 10.01", "H 5.27 2.80 11.41", "C 8.30 0.15 11.80", "C 7.60 -0.83 12.76", "C 7.67 -0.31 14.17", "C 6.77 0.64 14.65", "F 5.73 1.04 13.86", "C 6.90 1.22 15.91", "F 6.02 2.15 16.34", "C 7.97 0.85 16.73", "F 8.12 1.41 17.94", "C 8.90 -0.09 16.27", "F 9.95 -0.42 17.04", "C 8.74 -0.64 15.01", "F 9.67 -1.53 14.57", "H 9.28 0.45 12.22", "H 7.71 1.08 11.72", "H 6.54 -0.96 12.46", "H 8.07 -1.83 12.72", "C 2.90 0.12 11.78", "C 1.91 -0.43 12.82", "C 2.55 -0.44 14.19", "C 2.44 0.66 15.04", "F 1.69 1.72 14.67", "C 3.11 0.73 16.26", "F 2.99 1.81 17.05", "C 3.93 -0.33 16.65", "F 4.61 -0.28 17.81", "C 4.07 -1.44 15.82", "F 4.88 -2.46 16.18", "C 3.38 -1.48 14.61", "F 3.56 -2.56 13.80", "H 3.75 -0.58 11.67", "H 3.34 1.07 12.16", "H 1.00 0.19 12.86", "H 1.60 -1.45 12.55"]}, "run_times": ["rev-vdW-DF2 relaxation of a molecule in VASP, with the learned potential PET-MAD-S choosing the steps (16 atoms): 183 s on 32 vCPUs (AMD EPYC).", "single points of a molecule in VASP, in rev-vdW-DF2, optB88-vdW, BEEF-vdW (16 atoms): 781 s on 32 vCPUs (Intel Xeon).", "single points of a molecule in VASP, in r²SCAN+rVV10 (16 atoms): 288 s on 32 vCPUs (AMD EPYC).", "search over packings with the learned potential PET-MAD-S and D3 (72 atoms): 601 s on 32 vCPUs (AMD EPYC).", "rev-vdW-DF2 relaxation in VASP, with the learned potential PET-MAD-S choosing the steps, 3 runs (72 atoms): 312 to 420 s each on 32 vCPUs (AMD EPYC).", "rev-vdW-DF2 relaxation in VASP, with the learned potential PET-MAD-S choosing the steps, 3 runs (40 atoms): 312 to 793 s each on 16 vCPUs (AMD EPYC).", "single points in VASP, in rev-vdW-DF2, optB88-vdW, BEEF-vdW (72 atoms): 343 s on 32 vCPUs (Intel Xeon).", "single points in VASP, in r²SCAN+rVV10, 2 runs (40 to 72 atoms): 353 to 381 s each on 32 vCPUs (AMD EPYC, Intel Xeon).", "single points in VASP, in rev-vdW-DF2, with spin (72 atoms): 290 s on 32 vCPUs (AMD EPYC).", "single points in VASP, in rev-vdW-DF2, optB88-vdW, BEEF-vdW (40 atoms): 657 s on 16 vCPUs (AMD EPYC)."]}